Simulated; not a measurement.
{"formula": "BaNi2S4", "space_group": "P2_1/m", "property": "surface energy and band edges", "of": {"face": "(1 0 0)", "terminations": ["half a plane of Ba, with 2 S at 0.47 Å beneath it as cut", "half a plane of Ba, with S at 0.45 Å beneath it as cut"]}, "method": {"name": "r²SCAN on a slab", "program": "dft"}, "notes": ["The cut leaves half of one plane on each side, and a face that ends in a whole plane can have very different values.", "The cut breaks 11.8 Ba–S (3.17 to 3.38 Å) and 4.3 Ni–S (2.20 Å) bonds per nm², besides 2.1 Ni–S (3.01 Å) contacts, for the two new faces together.", "The slab's two sides differ, so its energy and stress are their means, and any pair of numbers is in the order of the terminations.", "The slab is bare and stoichiometric. A learned potential (PET-OMat) chose its cut."], "caution": "Some of these results are doubtful; see the notes after them.", "values": {"mean_surface_energy_J_per_m2": null, "ionisation_energy_eV": null, "electron_affinity_eV": null}, "structure": {"cell": {"a": 6.495, "b": 6.515, "c": 7.145, "beta": 109.43}, "sites": [["Ba", "2e", 0.2825, 0.25, 0.4927], ["Ni", "2a", 0, 0, 0], ["Ni", "2e", 0.5125, 0.25, 0.0079], ["S", "2e", 0.0254, 0.25, 0.8004], ["S", "2e", 0.7909, 0.25, 0.5134], ["S", "4f", 0.3595, 0.0034, 0.1237]], "relaxed_in": "r²SCAN", "starting_structure": "a guess, made by putting other elements into another crystal's structure, and relaxing or resizing it with learned potentials", "slab": {"atoms": 84, "thickness_A": 18.4, "surface_cell": {"a": 7.14, "b": 13.03, "gamma": 90.0}}}, "ground_state": {"method": "r²SCAN", "program": "dft", "energy_above_hull_meV_per_atom": 33, "magnetic_order": "none"}, "notes_on_the_results": {"notes": ["As cut, the slab has an electric field inside, from a polar cut or from charge that passes between its sides, and it wasn't relaxed. Another termination of this face needn't have one. Such a field tilts a slab's levels, and makes its energy depend on its thickness. So its figures are unreliable, and none is given as a value.", "The remaining notes are on the crystal's structure and ground state.", "At its size, the gap in r²SCAN is typically 20 to 40% too narrow, by our tests, and can be under half the real one."], "on_the_method": {"known_error": "None applies, since it gives no value."}}, "run_times": {"this_property": ["The learned potential PET-OMat, first guess at the structure, which DFT may not use (14 atoms): 8 s on 4 vCPUs (Intel Xeon).", "The learned potential PET-OMat, screening and relaxations of candidate slabs, 3 runs (at most 128 atoms): from 81 s (1 face) to 12 min (16 faces) on 16 vCPUs, summing to 15 min.", "r²SCAN single point, 31 runs: from 14 s (56 atoms, 6 k-points, cell with vacuum) to 5.5 min (84 atoms, 45 k-points, cell with vacuum) on 16 vCPUs, summing to 44 min.", "r²SCAN single point, 4 runs: from 36 s (14 atoms, 5×5×5 k-mesh) to 1.8 min (14 atoms, 120 k-points) on 4 vCPUs (Intel Xeon), summing to 3.8 min.", "r²SCAN relaxation in a fixed cell, 10 runs (cell with vacuum): from 29 s (42 atoms, 16 k-points, 5 steps) to 4.5 min (56 atoms, 8 k-points, 18 steps) on 16 vCPUs, summing to 19 min.", "r²SCAN single point with band energies, 5 runs (cell with vacuum): from 29 s (42 atoms, 25 k-points, bands at 16 k-points) to 5.5 min (84 atoms, 15 k-points, bands at 14 k-points) on 16 vCPUs, summing to 14 min.", "r²SCAN single point with band energies, 2 runs (14 atoms, bands at 1 k-point): 23 s (48 k-points) and 28 s (80 k-points) on 4 vCPUs (Intel Xeon).", "HSE06 single point with band energies (14 atoms, 48 k-points, bands at 4 k-points): 26 s on 16 vCPUs (Intel Xeon).", "HSE06 single point, 5 runs (cell with vacuum): from 37 s (28 atoms, 9 k-points) to 7.2 min (56 atoms, 6 k-points) on 16 vCPUs, summing to 14 min.", "Together these used 29 vCPU-hours.", "These runs were for 8 cuts of its faces together."]}}